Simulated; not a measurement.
{"material": "I-4 ZnGa₂Se₄(100) on R-3 La₄Ti₃O₁₂(10-14)", "family": "junctions of semiconductors and insulators", "design": {"substrate": "La4Ti3O12", "film": "ZnGa2Se4", "fit": 1}, "method": "One abrupt interface between two stoichiometric slabs in vacuum, at 0 K, with the film strained to the substrate. Indices are on the axes of each space group's standard setting. Each crystal was relaxed beforehand in r²SCAN+rVV10 in VASP. The learned potential PET-MAD ranked its faces and endings, and with D3 chose the arrangement, and but for magnetic metals and some other magnets set the film's thinning and inner displacements and each slab's far face, which DFT holds as they are. r²SCAN+rVV10 in our DFT code (PAW, 480 eV, dipole correction) relaxed up to 6 Å on each side of the interface, and the same atoms of each slab alone, for up to three pairs of endings. The values are those of the pair with the highest work of separation less the cost of its two cuts, which is the potential's less what the bare slabs gain in DFT. Band edges are those of the unstrained bulk crystals in HSE06, plus any spin–orbit shift from r²SCAN in VASP, lined up by the atoms' potentials in each slab's middle, and followed to the interface along any field there.", "check_against_measurements": {"summary": "The valence offsets were compared with published measurements on 103 pairs, whatever face was measured, and the conduction offsets on 40, many of them derived from measured gaps. They were 0.91 and 0.93 eV off (root mean square). Half of the valence offsets were within 0.38 eV, but 19 missed by over 1 eV, and the worst by 3.9 eV. Sorted afterwards, those with a face that is said to be made neutral by a partly filled plane, or with a warning of a field, did no better than predicting no change, and those with a gap of over 6 eV were about 1.2 eV off. The work and the dipole are unchecked. About a fifth of the library was added after this comparison: most of its magnets, ordered alloys and semimetals, every crystal of over 24 atoms, and those with Pr, Nd or a noble gas.", "properties": {"valence offset": {"bar": "missed, with a mean error in a change of 0.92 eV, against a bar of 0.35 and 1.76 for predicting no change", "least_change_taken_as_resolved": "0.95 eV"}, "conduction offset": {"bar": "missed, with a mean error in a change of 0.70 eV, against a bar of 0.35 and 1.42 for predicting no change", "least_change_taken_as_resolved": "0.95 eV"}}}, "known_limit": "Our DFT code often warns that a k-mesh, which is shifted off Γ, lacks the crystal's symmetry. For 107 bulk crystals with that warning, the HSE06 gaps were within 0.1 eV of VASP's. Its effect on the slabs is untested.", "warnings": ["Nothing tests how far the two crystals would react in time, or whether this interface could be grown. Other faces, endings or oxygen contents can give very different values."], "caution": "Some of these results are doubtful; see the notes after them.", "substrate": {"formula": "La4Ti3O12", "space_group": "R-3", "lattice_lengths_A": [5.55, 5.55, 26.082], "face": "(10-14)", "cells_in_the_ending": 1, "outer_planes_before_relaxing": "O, LaO at 0.5 Å, TiO at 1.2 Å, LaO at 1.7 Å (the cut goes through a plane of La₂O₂, and leaves it partly filled, with LaO)", "on_the_relaxed_bare_face": "each element's outermost atom lies at a depth of 0.0 Å for O, 0.7 Å for La and 1.1 Å for Ti", "hse06_gap_eV": 4.5, "r2scan_rvv10_gap_without_spin_orbit_coupling_eV": 3.38, "spin_orbit_coupling_included": true, "bare_ionisation_energy_eV": 6.87, "bare_electron_affinity_eV": 2.37}, "film": {"formula": "ZnGa2Se4", "space_group": "I-4", "lattice_lengths_A": [5.533, 5.533, 10.876], "face": "(100)", "cells_in_the_ending": 1, "outer_planes_before_relaxing": "Se₂, ZnGa₂ at 1.5 Å, Se₄ at 2.9 Å (the cut goes through a plane of Se₄, and leaves it partly filled, with Se₂)", "on_the_relaxed_bare_face": "each element's outermost atom lies at a depth of 0.0 Å for Se, 1.3 Å for Ga and 1.8 Å for Zn", "note": "The lattice lengths are the unstrained crystal's, and the bare levels the strained film's.", "hse06_gap_eV": 2.43, "r2scan_rvv10_gap_without_spin_orbit_coupling_eV": 2.05, "spin_orbit_coupling_included": true, "bare_ionisation_energy_eV": 6.77, "bare_electron_affinity_eV": 4.35}, "fit": "1 cell of ZnGa₂Se₄(100) on 1 of La₄Ti₃O₁₂(10-14), with [010] along [1-210], in 59.9 Å² and 144 atoms; the film is strained by +0.3% and −0.7% in the plane and +0.4% along its normal", "values": {"valence_offset_eV": 1.72, "conduction_offset_eV": -0.35, "work_of_separation_J_per_m2": 1.11, "shortest_distance_across_A": 1.83, "interface_dipole_eV": 1.62, "alignment": "straddling (type I), with the lower conduction edge in ZnGa₂Se₄ and the higher valence edge in ZnGa₂Se₄"}, "standard_errors": {}, "definitions": {"valence_offset_eV": "The film's valence edge less the substrate's.", "conduction_offset_eV": "The film's conduction edge less the substrate's.", "work_of_separation_J_per_m2": "The energy to part the interface into two relaxed slabs, with the film still strained.", "shortest_distance_across_A": "The shortest distance between an atom of the substrate and one of the film.", "interface_dipole_eV": "How far joining raises the film's levels against the substrate's, from where a common vacuum level puts them."}, "search": ["the learned potential PET-MAD, with D3's dispersion, relaxed 64 placings of 2 pairs of endings, and has a work of separation of 1.14 J/m² for this one", "La₄Ti₃O₁₂ ends, before relaxing and in one cell of its face, in O, LaO at 0.5 Å, TiO at 1.2 Å, LaO at 1.7 Å (the cut goes through a plane of La₂O₂, and leaves it partly filled, with LaO)", "ZnGa₂Se₄ ends, before relaxing and in one cell of its face, in Se₂, ZnGa₂ at 1.5 Å, Se₄ at 2.9 Å (the cut goes through a plane of Se₄, and leaves it partly filled, with Se₂)"], "other_endings": ["in the same DFT with La₄Ti₃O₁₂ ending in LaO, O at 0.6 Å, TiO at 1.0 Å, LaO at 1.5 Å (the cut goes through a plane of La₂O₃, and leaves it partly filled, with LaO), which ranks 0.54 J/m² behind: valence offset +1.35 eV, conduction offset −0.72 eV, dipole +2.19 eV and work of separation 0.62 J/m², with a bare ionisation energy of 5.94 eV for La₄Ti₃O₁₂ and Ga–O nearest across (its joined cell's furthest atom, of O, moved 1.37 Å; less sure, for a rearranged joined cell)"], "bonding": "shortest distance across 1.83 Å (Ga–O, the film's atom first); contacts within 1.17 times their covalent radii and 0.7 Å of both atoms' shortest: Ga–O 1.7 per nm² at 1.83 Å, Zn–O 1.7 per nm² at 1.96 Å, Se–Ti 1.7 per nm² at 2.89 Å, Se–La 6.7 per nm² at 3.01–3.65 Å", "structure": {"cell_A": [[5.55, 0.0, 0.0], [0.0, 10.8, 0.0], [0.0, 0.0, 53.76]], "symbols": "O O La Ti O O La O O Ti O O La O O Ti O La O O La O Ti O O La O O Ti O O La O O Ti O La O O La O Ti O O La O O Ti O O La O O Ti O La O O La O Ti O O La O O Ti O O La O O Ti O La O O La O Ti O O La O O Ti O O La O O Ti La O O Se Se Zn Ga Ga Se Se Se Se Zn Ga Ga Se Se Se Se Zn Ga Ga Se Se Se Se Zn Ga Ga Se Se Se Se Zn Ga Ga Se Se Se Se Zn Ga Ga Se Se Se Se Zn Ga Ga Se Se", "substrate_atoms": 95, "positions_from_the_learned_potential_A": [[3.5, 6.9, 7.19], [0.25, 5.39, 6.91], [2.28, 4.88, 7.58], [5.17, 6.65, 8.07], [1.62, 10.69, 8.48], [5.44, 8.56, 8.46], [2.64, 8.35, 8.8], [1.37, 6.35, 9.08], [1.36, 3.32, 9.14], [0.12, 10.24, 9.41], [4.22, 6.29, 9.61], [3.98, 3.53, 9.49], [2.8, 1.38, 9.98], [5.26, 1.2, 10.05], [3.79, 9.83, 10.28], [0.02, 3.22, 10.34], [1.01, 9.72, 10.88], [2.8, 4.99, 11.12], [2.48, 7.59, 11.23], [0.38, 4.8, 11.33], [0.03, 7.27, 11.38], [1.51, 2.44, 11.7], [2.81, 9.22, 12.02], [4.24, 2.86, 12.08], [3.07, 0.43, 12.53], [5.55, 0.34, 12.63], [4.38, 8.87, 12.9], [4.01, 6.05, 12.95], [2.77, 2.25, 13.18], [1.54, 9.25, 13.41], [1.17, 6.42, 13.46], [5.55, 4.16, 13.76], [2.45, 4.06, 13.83], [1.23, 1.69, 14.24], [2.77, 6.06, 14.34], [4.0, 2.02, 14.69], [0.0, 7.91, 14.97], [5.18, 10.45, 15.04], [3.14, 7.69, 15.18], [2.77, 10.23, 15.25], [4.32, 5.33, 15.54], [5.55, 1.28, 15.88], [1.55, 5.66, 15.99], [0.32, 3.28, 16.4], [2.77, 3.18, 16.47], [1.6, 0.92, 16.77], [1.24, 8.9, 16.82], [0.0, 5.1, 17.05], [4.31, 1.3, 17.28], [3.95, 9.27, 17.33], [2.77, 7.01, 17.63], [5.23, 6.92, 17.69], [4.0, 4.54, 18.11], [0.0, 8.91, 18.21], [1.23, 4.87, 18.55], [2.77, 10.76, 18.84], [2.41, 2.5, 18.91], [0.37, 10.54, 19.05], [0.0, 2.28, 19.12], [1.55, 8.18, 19.41], [2.77, 4.13, 19.75], [4.32, 8.51, 19.85], [3.1, 6.13, 20.27], [0.0, 6.04, 20.34], [4.38, 3.77, 20.64], [4.01, 0.95, 20.68], [2.77, 7.95, 20.92], [1.56, 4.17, 21.15], [1.17, 1.34, 21.24], [0.01, 9.86, 21.45], [2.48, 9.76, 21.57], [1.32, 7.3, 22.02], [2.76, 0.98, 22.11], [4.03, 7.7, 22.37], [5.53, 2.87, 22.73], [5.22, 5.31, 22.81], [3.04, 2.65, 22.98], [2.8, 5.27, 22.98], [4.5, 0.38, 23.09], [5.46, 7.02, 23.72], [1.76, 0.37, 23.79], [0.24, 9.0, 24.03], [2.71, 8.88, 24.18], [1.5, 6.67, 24.65], [1.39, 3.9, 25.25], [5.4, 0.02, 24.67], [4.08, 6.79, 24.79], [3.96, 4.19, 25.21], [2.82, 1.88, 25.35], [5.39, 1.9, 25.06], [3.86, 10.5, 25.53], [5.34, 3.7, 26.2], [2.47, 5.65, 26.5], [0.21, 5.19, 27.28], [4.31, 2.58, 27.39], [0.99, 7.98, 46.85], [3.67, 0.05, 46.74], [5.43, 7.14, 45.0], [4.76, 0.89, 44.91], [2.29, 9.35, 45.5], [3.67, 2.79, 43.97], [1.02, 5.28, 43.92], [0.96, 10.63, 43.79], [3.68, 8.21, 43.78], [2.31, 1.36, 42.45], [2.34, 6.71, 42.47], [5.11, 4.03, 42.45], [0.89, 8.15, 41.15], [3.79, 10.7, 41.12], [3.62, 5.29, 41.01], [0.98, 2.76, 40.98], [5.1, 6.72, 39.68], [5.1, 1.32, 39.67], [2.32, 9.42, 39.68], [3.66, 2.76, 38.37], [1.02, 5.29, 38.34], [0.85, 10.69, 38.23], [3.76, 8.16, 38.2], [2.32, 1.32, 36.9], [2.32, 6.72, 36.9], [5.09, 4.02, 36.9], [0.88, 8.16, 35.6], [3.79, 10.69, 35.56], [3.62, 5.29, 35.46], [0.98, 2.76, 35.42], [5.1, 6.72, 34.12], [5.1, 1.32, 34.12], [2.32, 9.42, 34.12], [3.67, 2.79, 32.85], [1.0, 5.27, 32.79], [0.86, 10.7, 32.67], [3.76, 8.16, 32.64], [2.31, 1.4, 31.37], [2.32, 6.71, 31.37], [5.11, 3.99, 31.34], [0.88, 8.05, 30.01], [3.83, 0.01, 30.09], [3.6, 5.24, 29.92], [1.01, 2.8, 29.85], [5.15, 6.56, 28.56], [5.06, 1.39, 28.56], [2.41, 9.42, 28.71], [1.07, 0.03, 27.27], [3.83, 8.19, 27.33]], "relaxed_positions_A": [[3.5, 6.9, 7.19], [0.25, 5.39, 6.91], [2.28, 4.88, 7.58], [5.17, 6.65, 8.07], [1.62, 10.69, 8.48], [5.44, 8.56, 8.46], [2.64, 8.35, 8.8], [1.37, 6.35, 9.08], [1.36, 3.32, 9.14], [0.12, 10.24, 9.41], [4.22, 6.29, 9.61], [3.98, 3.53, 9.49], [2.8, 1.38, 9.98], [5.26, 1.2, 10.05], [3.79, 9.83, 10.28], [0.02, 3.22, 10.34], [1.01, 9.72, 10.88], [2.8, 4.99, 11.12], [2.48, 7.59, 11.23], [0.38, 4.8, 11.33], [0.03, 7.27, 11.38], [1.51, 2.44, 11.7], [2.81, 9.22, 12.02], [4.24, 2.86, 12.08], [3.07, 0.43, 12.53], [5.55, 0.34, 12.63], [4.38, 8.87, 12.9], [4.01, 6.05, 12.95], [2.77, 2.25, 13.18], [1.54, 9.25, 13.41], [1.17, 6.42, 13.46], [5.55, 4.16, 13.76], [2.45, 4.06, 13.83], [1.23, 1.69, 14.24], [2.77, 6.06, 14.34], [4.0, 2.02, 14.69], [0.0, 7.91, 14.97], [5.18, 10.45, 15.04], [3.14, 7.69, 15.18], [2.77, 10.23, 15.25], [4.32, 5.33, 15.54], [5.55, 1.28, 15.88], [1.55, 5.66, 15.99], [0.32, 3.28, 16.4], [2.77, 3.18, 16.47], [1.6, 0.92, 16.77], [1.24, 8.9, 16.82], [0.0, 5.1, 17.05], [4.31, 1.3, 17.28], [3.95, 9.27, 17.33], [2.77, 7.01, 17.63], [5.23, 6.92, 17.69], [4.0, 4.54, 18.11], [0.0, 8.91, 18.21], [1.23, 4.87, 18.55], [2.77, 10.76, 18.84], [2.41, 2.5, 18.91], [0.37, 10.54, 19.05], [0.0, 2.28, 19.12], [1.55, 8.18, 19.41], [2.77, 4.13, 19.75], [4.32, 8.51, 19.85], [3.1, 6.13, 20.27], [0.0, 6.04, 20.34], [4.38, 3.77, 20.64], [4.01, 0.95, 20.68], [2.77, 7.95, 20.92], [1.56, 4.17, 21.15], [1.18, 1.34, 21.24], [0.01, 9.84, 21.46], [2.48, 9.76, 21.56], [1.32, 7.32, 22.02], [2.76, 0.98, 22.1], [4.04, 7.71, 22.37], [5.54, 2.85, 22.74], [5.22, 5.31, 22.83], [3.04, 2.65, 22.99], [2.8, 5.25, 22.98], [4.5, 0.37, 23.1], [5.46, 7.01, 23.72], [1.75, 0.37, 23.78], [0.23, 9.0, 24.04], [2.73, 8.88, 24.17], [1.5, 6.68, 24.65], [1.38, 3.9, 25.27], [5.4, 0.02, 24.67], [4.07, 6.79, 24.79], [3.95, 4.19, 25.23], [2.82, 1.88, 25.36], [5.4, 1.9, 25.05], [3.86, 10.51, 25.53], [5.33, 3.7, 26.21], [2.46, 5.67, 26.49], [0.2, 5.19, 27.29], [4.31, 2.56, 27.39], [1.0, 7.98, 46.85], [3.68, 0.05, 46.75], [5.44, 7.14, 45.01], [4.77, 0.89, 44.91], [2.3, 9.34, 45.5], [3.67, 2.78, 43.97], [1.02, 5.27, 43.92], [0.97, 10.63, 43.79], [3.69, 8.2, 43.78], [2.32, 1.35, 42.45], [2.35, 6.71, 42.47], [5.11, 4.03, 42.45], [0.89, 8.14, 41.15], [3.8, 10.69, 41.12], [3.63, 5.28, 41.02], [0.99, 2.75, 40.99], [5.1, 6.72, 39.68], [5.1, 1.32, 39.68], [2.33, 9.42, 39.68], [3.66, 2.75, 38.38], [1.02, 5.29, 38.34], [0.85, 10.68, 38.24], [3.77, 8.15, 38.21], [2.33, 1.32, 36.9], [2.33, 6.72, 36.9], [5.1, 4.02, 36.9], [0.89, 8.15, 35.6], [3.8, 10.69, 35.56], [3.63, 5.28, 35.46], [0.99, 2.75, 35.43], [5.1, 6.72, 34.12], [5.1, 1.32, 34.12], [2.33, 9.42, 34.12], [3.67, 2.8, 32.86], [1.01, 5.27, 32.8], [0.86, 10.69, 32.68], [3.77, 8.15, 32.64], [2.31, 1.39, 31.38], [2.32, 6.7, 31.37], [5.12, 3.99, 31.35], [0.89, 8.05, 30.02], [3.83, -0.01, 30.11], [3.59, 5.22, 29.93], [1.01, 2.79, 29.86], [5.14, 6.56, 28.56], [5.06, 1.37, 28.57], [2.42, 9.42, 28.71], [1.09, 0.04, 27.28], [3.85, 8.2, 27.32]], "largest_force_eV_per_A": 0.044}, "notes_on_the_results": {"warnings": ["La₄Ti₃O₁₂'s bare levels, and so the dipole, are those of its partly filled plane, and may be far from a real surface's. So may the line-up, where the crystals hardly bond.", "ZnGa₂Se₄'s bare levels, and so the dipole, are those of its partly filled plane, and may be far from a real surface's. So may the line-up, where the crystals hardly bond.", "The joined cell has rearranged, moving an atom of O in La₄Ti₃O₁₂ by 2.8 Å, and another search could end elsewhere."]}, "run_times": ["structure search with the learned potential PET-MAD and D3 (144 atoms): 735 s on 16 vCPUs (AMD EPYC).", "r²SCAN+rVV10 potentials and edges of a bulk crystal in our DFT code, 2 runs (7 to 19 atoms): 8 to 11 s each on 16 vCPUs (AMD EPYC).", "HSE06 band edges of a bulk crystal in our DFT code (19 atoms): 15 s on 60 vCPUs (AMD EPYC).", "HSE06 band edges of a bulk crystal in our DFT code (7 atoms): 11 s on 16 vCPUs (AMD EPYC).", "r²SCAN+rVV10 relaxation of a slab in our DFT code, 5 runs (49 to 144 atoms): 78 to 1,223 s each on 16 vCPUs (Intel Xeon).", "r²SCAN+rVV10 single point of a slab in our DFT code, 5 runs (49 to 144 atoms): 31 to 427 s each on 16 vCPUs (Intel Xeon)."]}